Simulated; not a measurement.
{"formula": "Y3Si2S8At", "space_group": "C2/c", "property": "Bader charges", "method": {"name": "r²SCAN, with Bader's analysis of the density", "program": "our DFT code", "known_error": "In our tests on over 100 crystals, our DFT code's and VASP's mean charges of an element differed by 0.01 e in the median, and by about 0.3 e at most, in perchlorates, where our DFT code's match a calculation with all the electrons."}, "notes": ["A Bader charge is not an oxidation state: in a salt it's usually smaller, and in an alloy it also counts how the atoms share the space.", "Our own script averages the atoms' charges, and gives any maximum of the density on a bond between two like atoms of a non-metal or metalloid to those atoms.", "The values leave out spin–orbit coupling.", "The remaining notes are on the crystal's structure and ground state.", "Nearly all the compounds of At from which the hull is built are copies of like elements' compounds, so a missing competing phase is likelier than usual.", "Spin–orbit coupling, left out unless a result names it, is strong in At. In our r²SCAN tests it raised four astatides' formation energies by 0.2 eV per At atom, lowered KAtF₄'s by as much, and narrowed the astatides' gaps by up to 0.9 eV.", "The gap in r²SCAN is typically 20 to 30% too narrow, by our tests.", "With spin–orbit coupling a gap in r²SCAN is usually too narrow, so it needn't be nearer the real one than the gap without."], "structure": {"cell": {"a": 15.84, "b": 7.695, "c": 10.631, "beta": 99.65}, "sites": [["Y", "4e", 0, 0.1118, 0.25], ["Y", "8f", 0.2032, 0.3726, 0.6795], ["Si", "8f", 0.1579, 0.0395, 0.0237], ["S", "8f", 0.0692, 0.1632, 0.5298], ["S", "8f", 0.1428, 0.2507, 0.1444], ["S", "8f", 0.1475, 0.0987, 0.8279], ["S", "8f", 0.2185, 0.4346, 0.4127], ["At", "4e", 0, 0.5237, 0.25]], "relaxed_in": "r²SCAN", "starting_structure": "a guess, made by putting other elements into another crystal's structure, with its cell estimated from like compounds, by learned potentials and a fit to DFT's volumes"}, "values": {"mean_charges_e": {"Y": 2.06, "Si": 2.73, "S": -1.39, "At": -0.53}, "mean_basin_volumes_Å3": {"Y": 15.2, "Si": 5.2, "S": 27.3, "At": 45.1}}, "ground_state": {"method": "r²SCAN", "program": "our DFT code", "energy_above_hull_meV_per_atom": 26, "magnetic_order": "none"}, "run_times": {"this_property": ["Our DFT code, r²SCAN single point with Bader charges (28 atoms, 72 k-points): 42 s on 16 vCPUs (Intel Xeon)."]}}